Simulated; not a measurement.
{"subject": "The ideal tensile strength of the Σ3 (111)[1-10] symmetric tilt boundary of RhAl (CsCl type)", "series": ["Tensile strength of grain boundaries in RhAl (CsCl type): symmetric tilt about [1-10]", "Tensile strength of grain boundaries in RhAl (CsCl type): symmetric tilt about [11-2]", "Tensile strength of grain boundaries in RhAl (CsCl type): twist on (111)", "Tensile strength of grain boundaries in RhAl (CsCl type): the misorientation of the (111) twin, on other planes through [1-10]", "Tensile strength of the Σ3 (111)[1-10] symmetric tilt boundary in CsCl type crystals"], "method": "Plane-wave PAW DFT in VASP 6.6.1 (our patched build, which its runs name), at 0 K, without vibrations or spin–orbit coupling. A periodic bicrystal is stretched along its boundaries' normal, with its width held at the bulk's and no shear strain, and its atoms are relaxed at each step. The strength is the highest normal stress on that path. r²SCAN, PBEsol and RPBE each have a path of their own, on their own lattice and with their own random shaking. The cell is too small for a crack or a dislocation to start locally, so this is an ideal strength, far above a real one. The cell has 28 sites, is 4.2 Å across at its narrowest, and has two equivalent boundaries about 12 Å apart. Their starting form was proposed by a search on potentials, relaxed by DFT in our DFT code, and scaled to VASP's lattice. Strains count from that clean cell's height. The steps are of 3% strain, until the stress has fallen by a fifth, or for three steps after its highest. A bicrystal goes on past such a fall while it has slid more than it has opened, and for up to six steps after its highest while its stress is rising again. Two more, of 1.5% and 0.75%, then start from the highest point so far, and from any earlier peak that it fell a fifth from. Each step's start is shaken by 0.02 Å, and relaxed without symmetry, by an optimiser of ours, to 0.008 eV/Å, or until its stress is 30% under the highest. So a stress that is marked as not fully relaxed shows only where we stopped, and might have fallen to nothing. No test for saddles follows, and the highest point usually lies slightly past an instability. The perfect crystal is stretched along the same direction, but unshaken and in its smallest cell, so no slip or longer wave can lower its strength. The datasets are Al and Rh_pv, the cutoff is 450 eV, and the Gaussian smearing is 0.15 eV. The bicrystal's mesh is 8×8×1. Stresses are corrected for the basis's own (Pulay) stress, which was found from the bulk's energies, and is +0.1 GPa in r²SCAN. The k-points that are listed for the lattice's runs are counted before the crystal's symmetry reduced them. The paths have no spin. r²SCAN's highest point is also solved from a start with parallel moments on its transition metals, though a rough first run in PBEsol can remove weak ones.", "known_errors": "In our tests, other shaking and a finer k-mesh changed 15 strengths of six boundaries by a median 2%, but one by over 10% (Cu with Bi), and moved Cu's stresses before the peak by up to 9% of its strength, and Al's by about 5%. Merely rerunning an Ir boundary that rearranges changed its strength by up to 12%. Doubling the cell's narrow side lowered the strength of Mo's Σ5 (310) by 11%, and made the Σ3 (111) of Mo and W give way sooner too, but didn't change that of NiAl's Σ5 (310). A second code, our DFT code, with the unstretched cell's height and shear relaxed, gave seven r²SCAN strengths from 5% lower to 0.5% higher. ", "lab_check": "Ideal strengths of grain boundaries have no lab check, as real ones fail from flaws at far lower stresses.", "the_perfect_crystal": {"strain_percent_and_stress_GPa": {"r²SCAN": [[0.0, 0.0], [3.0, 9.9], [6.0, 17.1], [9.0, 22.2], [12.0, 25.7], [15.0, 28.1], [18.0, 29.6], [21.0, 30.7], [24.0, 31.1], [27.0, 31.2], [27.75, 31.2], [28.5, 31.2], [30.0, 31.0], [33.0, 30.5], [36.0, 30.0]], "PBEsol": [[0.0, 0.0], [3.0, 9.7], [6.0, 16.7], [9.0, 21.6], [12.0, 25.0], [15.0, 27.1], [18.0, 28.8], [21.0, 29.7], [24.0, 30.2], [27.0, 30.3], [27.75, 30.3], [28.5, 30.3], [30.0, 30.2], [33.0, 29.9], [36.0, 29.6]], "RPBE": [[0.0, 0.0], [3.0, 8.4], [6.0, 14.4], [9.0, 18.5], [12.0, 21.4], [15.0, 23.1], [18.0, 24.4], [21.0, 25.1], [24.0, 25.5], [27.0, 25.5], [27.75, 25.5], [28.5, 25.4], [30.0, 25.3], [33.0, 25.0], [36.0, 24.8]]}, "strength_GPa": {"r²SCAN": 31.2, "PBEsol": 30.3, "RPBE": 25.5}, "r²SCAN_at_the_highest_stress": {"mean_sideways_stress_GPa": 20.5, "shear_stress_on_the_plane_GPa": 0.0}}, "the_boundary": {"strain_percent_and_stress_GPa": {"r²SCAN": [[0.0, 0.0], [3.0, 8.4], [6.0, 14.6], [9.0, 19.1], [10.5, 20.9], [11.25, 16.9], [12.0, 17.3], [15.0, 13.1, "not fully relaxed"], [18.0, 12.7, "not fully relaxed"]], "PBEsol": [[0.0, 0.2], [3.0, 8.3], [6.0, 14.4], [9.0, 18.8], [10.5, 20.5], [11.25, 21.2], [12.0, 13.7], [15.0, 9.6, "not fully relaxed"]], "RPBE": [[0.0, -0.4], [3.0, 6.8], [6.0, 12.1], [9.0, 15.9], [10.5, 17.4], [11.25, 14.2], [12.0, 14.6], [15.0, 9.1, "not fully relaxed"], [18.0, 8.6, "not fully relaxed"]]}, "strength_GPa": {"r²SCAN": 20.9, "PBEsol": 21.2, "RPBE": 17.4}, "r²SCAN_at_the_highest_stress": {"mean_sideways_stress_GPa": 12.2, "shear_stress_on_the_plane_GPa": 0.0}, "r²SCAN_structures": {"most_stretched_bond": {"atoms": "Al–Rh", "length_A": {"at_0_percent": 2.71, "at_the_highest_stress": 3.13}, "its_nearer_atom_from_a_boundary_A": 0.0}, "roomiest_hole": {"at_0_percent": {"radius_to_the_nearest_nucleus_A": 2.1, "that_atom's_first_distance_from_a_boundary_A": 2}, "at_the_highest_stress": {"radius_to_the_nearest_nucleus_A": 2.3, "that_atom's_first_distance_from_a_boundary_A": 2}, "at_18_percent_not_fully_relaxed": {"radius_to_the_nearest_nucleus_A": 3.1, "that_atom's_first_distance_from_a_boundary_A": 0}}, "largest_sideways_slip_between_neighbours_A": {"at_the_highest_stress": 0.0, "at_18_percent_not_fully_relaxed": 2.2}}}, "result": {"strength_GPa": {"r²SCAN": 20.9, "PBEsol": 21.2, "RPBE": 17.4}, "change_from_the_perfect_crystal_percent": {"r²SCAN": -33.0, "PBEsol": -30.1, "RPBE": -32.0}, "agreement": "The methods span 18% of the highest strength. In r²SCAN, PBEsol and RPBE it's weaker than the perfect crystal."}, "structure": {"about": "The bicrystal at its highest stress, relaxed in r²SCAN, in Cartesian Å. Its boundaries began near 0.5 and 0.0 of its height.", "cell": [[4.212, 0.0, 0.0], [2.106, 3.648, 0.0], [0.0, 0.0, 27.475]], "atoms": ["Rh 2.11 1.23 -0.01", "Al 0.00 0.01 1.35", "Rh 4.22 2.44 2.32", "Al 2.11 1.23 3.10", "Rh 0.00 0.01 4.12", "Al 4.21 2.44 5.00", "Rh 2.11 1.23 5.96", "Al 0.00 0.01 6.87", "Rh 4.21 2.44 7.78", "Al 2.11 1.23 8.74", "Rh 0.00 0.01 9.62", "Al 4.21 2.44 10.65", "Rh 2.11 1.22 11.42", "Al 0.00 0.01 12.39", "Rh 4.21 2.44 13.71", "Al 0.01 0.01 15.09", "Rh 2.11 1.22 16.06", "Al 4.22 2.44 16.84", "Rh 0.01 0.01 17.86", "Al 2.11 1.22 18.74", "Rh 4.22 2.44 19.70", "Al 0.01 0.01 20.61", "Rh 2.11 1.22 21.52", "Al 4.22 2.44 22.48", "Rh 0.01 0.01 23.36", "Al 2.11 1.22 24.39", "Rh 4.22 2.44 25.16", "Al 0.01 0.01 26.13"]}, "run_times": ["r²SCAN stresses of the perfect crystal, for its lattice, in VASP (2 atoms): 104 s on 16 vCPUs (AMD EPYC).", "PBEsol stresses of the perfect crystal, for its lattice, in VASP (2 atoms): 46 s on 16 vCPUs (AMD EPYC).", "RPBE stresses of the perfect crystal, for its lattice, in VASP (2 atoms): 66 s on 16 vCPUs (AMD EPYC).", "r²SCAN relaxation in VASP, 9 runs (28 atoms): 495 to 3,782 s each on 32 vCPUs (AMD EPYC, Intel Xeon).", "r²SCAN single point from other starting moments in VASP (28 atoms): 559 s on 32 vCPUs (AMD EPYC).", "PBEsol relaxation in VASP, 8 runs (28 atoms): 235 to 2,837 s each on 32 vCPUs (AMD EPYC, Intel Xeon).", "RPBE relaxation in VASP, 9 runs (28 atoms): 250 to 1,892 s each on 32 vCPUs (AMD EPYC, Intel Xeon).", "r²SCAN relaxation in VASP, 15 runs (2 atoms): 68 to 136 s each on 16 vCPUs (AMD EPYC, Intel Xeon).", "r²SCAN single point from other starting moments in VASP (2 atoms): 211 s on 16 vCPUs (AMD EPYC).", "PBEsol relaxation in VASP, 15 runs (2 atoms): 25 to 54 s each on 16 vCPUs (AMD EPYC, Intel Xeon).", "RPBE relaxation in VASP, 15 runs (2 atoms): 27 to 67 s each on 16 vCPUs (AMD EPYC, Intel Xeon)."]}